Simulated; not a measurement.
{"material": "amorphous Ge₃₈As₅Se₄₉S₈", "family": "chalcogenide glasses", "design": {"Ge": 38, "As": 5, "Sb": 0, "Si": 0, "Ga": 0, "chalcogens": {"Se": 86, "S": 14}}, "nominal_atomic_percent": {"Ge": 38, "As": 5, "Se": 49.02, "S": 7.98}, "method": "One small cell of this glass, which a learned potential quenched from the melt. r²SCAN-D3 in the DFT code relaxed the atoms without spin, in a cell whose volume the potential had set, and HSE06 was run on the result. A gap lies between a cell's highest filled and lowest empty levels at Γ. The gap without tail states leaves about four orbitals per hundred atoms out of each band. The formation energy is from the elements' crystals, with no correction. The quench is many orders of magnitude faster than any real melt's, and the glass has no hydrogen or pores, so a deposited film may be denser or lighter. This composition may crystallise or unmix when it is really melted. In tests r²SCAN-D3 lowered the potential's resting cells by 20 to 75 meV/atom, so the potential's structures are approximate.", "check_against_measurements": "None of these values has been checked against measurements.", "atoms_in_the_cell": {"As": 4, "Ge": 31, "S": 7, "Se": 40}, "shows_crystalline_order": false, "formation_energy_ev_per_atom": -0.155, "r2scan_gap_ev": 0.737, "r2scan_gap_without_tail_states_ev": 1.506, "hse06_gap_ev": 1.142, "hse06_gap_without_tail_states_ev": 1.945, "relaxation": {"converged": true, "steps": 17, "energy_change_ev": -3.845, "largest_force_left_ev_per_angstrom": 0.068}, "structure_from_the_learned_potential": {"cubic_cell_side_angstrom": 13.253, "positions_angstrom": {"As": [[1.387, 0.15, 3.743], [12.18, 6.606, 6.637], [12.937, 12.587, 2.097], [6.835, 8.765, 7.77]], "Ge": [[4.545, 11.718, 12.547], [12.402, 3.682, 12.722], [8.124, 1.475, 4.549], [2.305, 3.407, 10.384], [10.171, 7.496, 4.232], [1.447, 11.792, 12.423], [4.49, 3.822, 9.177], [6.953, 12.154, 7.018], [10.897, 10.178, 6.855], [5.43, 1.031, 2.071], [11.107, 0.903, 2.707], [13.003, 10.424, 11.087], [3.132, 11.737, 3.038], [3.421, 11.304, 6.967], [3.445, 4.695, 5.421], [7.999, 7.798, 2.051], [12.84, 10.124, 8.434], [12.15, 4.675, 10.359], [9.578, 11.91, 9.736], [12.467, 7.198, 12.373], [5.443, 10.066, 9.354], [2.424, 6.076, 13.154], [4.697, 6.226, 2.053], [0.477, 2.449, 5.3], [0.693, 11.587, 5.232], [0.127, 2.919, 7.962], [9.523, 9.576, 12.588], [7.078, 3.095, 7.072], [5.048, 4.14, 3.506], [5.352, 6.777, 7.306], [9.858, 13.073, 12.58]], "S": [[1.377, 7.525, 11.803], [5.868, 12.26, 8.965], [8.358, 7.726, 13.093], [3.538, 6.891, 6.022], [8.927, 11.39, 0.484], [3.092, 12.476, 11.037], [1.341, 4.48, 4.69]], "Se": [[0.698, 0.552, 0.287], [9.317, 12.891, 3.734], [11.866, 9.39, 0.008], [12.446, 6.94, 4.242], [5.801, 9.878, 11.703], [6.315, 10.152, 5.863], [5.759, 8.276, 2.703], [9.927, 7.814, 6.67], [11.122, 3.226, 8.805], [3.622, 2.525, 2.368], [8.364, 0.337, 10.829], [7.23, 2.655, 2.648], [5.428, 12.244, 3.329], [1.127, 1.49, 9.661], [1.748, 3.765, 12.779], [9.193, 9.636, 10.205], [0.566, 8.175, 7.48], [11.649, 12.531, 10.897], [2.92, 10.598, 0.876], [10.182, 1.774, 0.631], [5.837, 0.428, 13.076], [11.114, 6.805, 10.472], [0.898, 12.086, 7.556], [2.306, 6.656, 2.18], [11.777, 2.858, 3.826], [4.744, 6.163, 9.499], [6.778, 5.282, 6.092], [6.683, 2.883, 9.374], [1.002, 5.067, 9.081], [6.128, 0.998, 5.92], [2.522, 10.031, 4.734], [4.771, 6.014, 12.903], [11.846, 10.709, 4.698], [8.829, 5.854, 3.157], [3.531, 3.027, 7.115], [3.289, 9.476, 8.611], [9.425, 12.243, 7.353], [9.254, 2.724, 6.204], [9.387, 9.413, 3.111], [12.083, 5.664, 0.847]]}}, "structure_relaxed_by_dft": {"cubic_cell_side_angstrom": 13.253, "positions_angstrom": {"As": [[1.327, 0.137, 3.462], [12.364, 6.597, 6.533], [12.864, 12.364, 2.02], [6.821, 8.384, 8.356]], "Ge": [[4.516, 11.891, 12.469], [12.812, 3.409, 12.785], [8.115, 1.722, 4.441], [2.275, 3.298, 10.261], [10.038, 7.301, 4.342], [1.374, 11.636, 12.182], [4.423, 3.706, 9.072], [7.135, 11.914, 6.536], [10.573, 10.275, 6.641], [5.352, 1.172, 2.155], [11.143, 0.816, 2.711], [12.635, 10.274, 10.771], [3.098, 11.724, 2.919], [3.509, 11.502, 7.008], [3.371, 4.781, 5.341], [7.848, 7.9, 2.191], [12.578, 10.427, 8.158], [12.202, 4.547, 10.535], [9.664, 12.013, 9.74], [12.531, 7.083, 12.543], [5.438, 10.16, 9.327], [2.606, 6.113, 13.091], [4.622, 6.258, 2.21], [0.517, 2.409, 5.198], [0.749, 11.589, 5.072], [13.072, 2.878, 7.947], [9.705, 9.515, 12.805], [7.128, 3.375, 6.949], [5.27, 4.225, 3.72], [5.081, 6.829, 7.563], [9.815, 13.046, 12.628]], "S": [[1.379, 7.339, 11.68], [5.974, 12.19, 8.536], [8.188, 7.952, 13.187], [3.274, 6.877, 6.266], [9.271, 11.38, 0.724], [3.065, 12.705, 11.036], [1.204, 4.526, 4.71]], "Se": [[0.617, 0.323, 0.171], [9.383, 13.01, 4.004], [11.88, 9.097, 0.426], [12.339, 6.908, 4.132], [5.816, 10.094, 11.677], [7.103, 9.473, 6.269], [5.624, 8.421, 2.726], [9.984, 7.021, 6.714], [10.879, 3.347, 8.985], [3.615, 2.653, 2.616], [8.187, 0.127, 10.94], [7.4, 2.412, 2.263], [5.337, 12.34, 3.375], [0.92, 1.477, 9.723], [2.126, 3.72, 12.653], [9.616, 9.652, 10.356], [0.421, 8.369, 7.597], [11.646, 12.672, 10.95], [3.053, 10.574, 0.697], [10.268, 1.693, 0.621], [5.817, 0.481, 13.174], [11.187, 6.714, 10.641], [0.877, 12.208, 7.348], [2.222, 6.697, 2.054], [11.841, 2.878, 3.61], [4.473, 5.986, 9.679], [6.73, 5.626, 6.296], [6.682, 2.92, 9.253], [0.935, 4.912, 9.017], [6.097, 1.592, 5.721], [2.602, 10.055, 4.587], [4.941, 6.1, 13.02], [11.9, 10.693, 4.607], [8.689, 5.837, 3.044], [3.427, 2.997, 7.054], [3.203, 9.762, 8.665], [9.628, 12.57, 7.459], [9.285, 3.188, 5.917], [9.24, 9.359, 3.399], [12.288, 5.396, 0.871]]}}, "run_times": ["a learned potential's quench at 0.5 K/ps in LAMMPS, 4 melts to a run, 4 runs (400 atoms): 6,695 to 7,127 s each on 4 vCPUs (AMD EPYC).", "a learned potential's quench of 6 small cells in LAMMPS (79 atoms): 259 s on 4 vCPUs (Intel Xeon).", "r²SCAN-D3 relaxation, 6 runs (78 to 82 atoms): 139 to 260 s each on 16 vCPUs (AMD EPYC, Intel Xeon).", "r²SCAN-D3 single point, 6 runs (78 to 82 atoms): 9 to 19 s each on 16 vCPUs (AMD EPYC, Intel Xeon).", "HSE06 single point, 6 runs (78 to 82 atoms): 25 to 54 s each on 16 vCPUs (AMD EPYC, Intel Xeon)."]}